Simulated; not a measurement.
{"formula": "Pt8Zn2As", "space_group": "P4/mmm", "property": "plasma frequency and Fermi velocity", "method": {"name": "r²SCAN", "program": "The DFT code and BoltzTraP2 26.3.1", "known_error": "In our tests on 28 metals, its plasma frequencies missed the measured ones by 13% in the median and were mostly too high, most of all in the magnets Fe and FeSn, at 1.7 and 2.6 times the measured."}, "notes": ["BoltzTraP2 interpolated the bands from 315 irreducible k-points. The sums over the Fermi surface are at 300 K, without spin–orbit coupling. The plasma frequency is Drude's, unscreened. All electrons are taken to have one mean free path λ, which isn't calculated. Correlations that make electrons heavier are left out."], "structure": {"cell": {"a": 3.907, "c": 11.069}, "sites": [["Pt", "2e", 0, 0.5, 0.5], ["Pt", "2g", 0, 0, 0.3254], ["Pt", "4i", 0, 0.5, 0.1465], ["Zn", "2h", 0.5, 0.5, 0.3229], ["As", "1a", 0, 0, 0]], "relaxed_in": "r²SCAN", "starting_structure": "a guess, made by putting other elements into another crystal's structure, and relaxing or resizing it with learned potentials"}, "values": {"plasma_frequency_eV": 4.47, "rms_fermi_velocity_1e5_m_per_s": 3.89, "resistivity_times_mean_free_path_1e-16_ohm_m2": 10.7, "lowest_plasma_frequency_eV": 4.2, "highest_plasma_frequency_eV": 4.6, "resistivity_times_mean_free_path_along_best_axis_1e-16_ohm_m2": 10.2, "resistivity_times_mean_free_path_along_worst_axis_1e-16_ohm_m2": 12.1}, "ground_state": {"method": "r²SCAN", "program": "dft", "energy_above_hull_meV_per_atom": 7, "magnetic_order": "none"}, "notes_on_the_results": {"notes": ["The plasma frequency is 4.60 eV in the ab plane and 4.20 along c, with a root mean square of 4.47. On their own k-mesh, these sums have 0.78 states per eV and atom at the Fermi level.", "The resistivity times λ is 10.2 × 10⁻¹⁶ Ω m² in the ab plane and 12.1 along c, with a harmonic mean of 10.7."]}, "run_times": {"this_property": ["r²SCAN single point with band energies (11 atoms, 256 k-points, bands at 56 k-points): 20 s on 4 vCPUs (AMD EPYC).", "r²SCAN single point with band energies, 4 runs (11 atoms, 256 k-points): from 11 s (bands at 126 k-points) to 29 s (bands at 320 k-points) on 16 vCPUs (AMD EPYC), summing to 78 s.", "BoltzTraP2, band interpolation and Boltzmann transport, 3 runs (11 atoms, 8 bands): from 5 s (56 irreducible k-points) to 6 s (315 irreducible k-points) on 4 vCPUs (AMD EPYC), summing to 17 s.", "Together these used 23 vCPU-minutes."]}}